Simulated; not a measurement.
{"formula": "Sr2Pb7O16", "space_group": "R-3", "property": "effective masses", "method": {"name": "r²SCAN without spin–orbit coupling or phonons, as the bare bands' conductivity masses, averaged over each edge's carriers at 300 K", "program": "The DFT code and BoltzTraP2 26.3.1"}, "notes": ["A carrier's mass is the harmonic mean over directions.", "The distance to the next band is the least at one k-point, among the states within 0.1 eV of the edge.", "Coordinates of k are in the reciprocal axes of the conventional cell."], "caution": "Some of these results are doubtful; see the notes after them.", "structure": {"cell": {"a": 6.701, "c": 27.213}, "sites": [["Sr", "6c", 0, 0, 0.3343], ["Pb", "3a", 0, 0, 0], ["Pb", "18f", 0.0039, 0.3595, 0.8847], ["O", "6c", 0, 0, 0.2368], ["O", "6c", 0, 0, 0.4301], ["O", "18f", 0.0056, 0.2895, 0.961], ["O", "18f", 0.0154, 0.2791, 0.1378]], "relaxed_in": "r²SCAN", "starting_structure": "a guess, made by putting other elements into another crystal's structure, and relaxing or resizing it with learned potentials"}, "values": {"electron_mass_mₑ": 0.16, "electron_masses_by_direction_mₑ": {"in the ab plane": 0.16, "along c": 0.17}, "electron_density_of_states_mass_mₑ": 0.15, "effective_density_of_conduction_states_at_300_K_per_cm3": 1.5e+18, "conduction_bottom_at": "Γ", "distance_to_the_next_conduction_band_eV": 2.71, "hole_mass_mₑ": 2.6, "hole_masses_by_direction_mₑ": {"in the ab plane": 2.5, "along c": 2.9}, "hole_density_of_states_mass_mₑ": 10, "effective_density_of_valence_states_at_300_K_per_cm3": 8.2e+20, "valence_top_at": "near k = (0.12, 0.3, 0.84)", "distance_to_the_next_valence_band_eV": 0.0}, "ground_state": {"method": "r²SCAN", "program": "dft", "energy_above_hull_meV_per_atom": 0, "magnetic_order": "none"}, "notes_on_the_results": {"notes": ["HSE06 puts the valence top at zone-boundary point k = (0, 0.5, 1), so the holes' masses may differ from these.", "The gap of these bands, 0.16 eV, is well under HSE06's with spin–orbit coupling, 0.77, so a light band's mass is probably too light.", "The remaining notes are on the crystal's structure and ground state.", "In r²SCAN, a gap as narrow as this crystal's is often half the real one, or less."], "on_the_method": {"known_error": "These bands' gap is far from HSE06's, which our tests don't cover, and a light band's mass can then be off by a factor of two or more."}}, "run_times": {"this_property": ["r²SCAN single point with band energies, 6 runs (25 atoms, 81 k-points): from 14 s (bands at 35 k-points) to 76 s (bands at 271 k-points) on 16 vCPUs (Intel Xeon), summing to 4.5 min.", "r²SCAN single point with band energies (25 atoms, 81 k-points, bands at 1 k-point): 24 s on 4 vCPUs (Intel Xeon).", "BoltzTraP2, band interpolation and Boltzmann transport (25 atoms, 9 bands, 620 irreducible k-points): 24 s on 4 vCPUs (AMD EPYC).", "Together these used 75 vCPU-minutes."]}}